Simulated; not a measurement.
{"series": "Local modes of C_Al–Zn_Al in α-Al₂O₃, by charge", "what_changes": "the charge", "about": "These values are gathered from the members' own records, and the series may have further members that aren't given here. A pair of members is compared in the methods that have both. The methods disagree on it if two put it in opposite orders, each by more than any stated margin, and it's otherwise too close to tell if one is within that margin. Signs are counted likewise. A percentage is null where the mean size is within the margin. Agreement between methods doesn't show that they're right.", "quantities": [{"quantity": "the harmonic wavenumber of the highest local vibrational mode of the defect's light atoms and their neighbours, in cm⁻¹", "methods_and_checks": ["Plane-wave PAW DFT in VASP, by finite displacements, in cells of 64 to 224 sites. Each method relaxes the defect itself, on one fixed lattice. A mode counts as local only outside the host's phonon bands, so a defect with none may still vibrate faster than one whose mode lies in a gap between them. Another method's value is for the mode that is highest in r²SCAN, though it may not be that method's own highest. It's r²SCAN's value times their ratio, which may be from a smaller cell or fewer k-points. A small v is a vacancy. For modes of heavier atoms, r²SCAN passed a check against 45 measured lines in semiconductors, with none in an oxide. It found no mode for one. Its harmonic values of the rest were 2.0% off on average and 9% at worst, and its changes between defects in one host were 8% off, with the right sign in 269 of the 270 that were over 3%. HSE06 was about 2% off, and PBEsol and RPBE 3 to 4% too low."], "members": [{"member": "0", "note": "In r²SCAN it lies 68% above the host's phonon bands. The light atom with the largest share is C (74%), which is nearest to O at 1.27 Å and O at 1.30 Å.", "r²SCAN": 1475.0, "HSE06": 1515.0, "PBEsol": 1462.0, "RPBE": 1453.0}, {"member": "+1", "note": "In r²SCAN it lies 64% above the host's phonon bands. The light atom with the largest share is C (74%), which is nearest to O at 1.28 Å and O at 1.30 Å.", "r²SCAN": 1442.0, "HSE06": 1487.0, "PBEsol": 1435.0, "RPBE": 1422.0}, {"member": "+2", "note": "In r²SCAN it lies 64% above the host's phonon bands. The light atom with the largest share is C (74%), which is nearest to O at 1.28 Å and O at 1.30 Å.", "r²SCAN": 1439.0, "HSE06": 1480.0, "PBEsol": 1432.0, "RPBE": 1420.0}], "agreement": {"margin": 10.0, "all methods": {"on_each_member's_sign": {"agree": 3, "disagree": 0}, "on_each_pair's_order": {"agree": 2, "disagree": 0, "too_close_to_tell": 1}}, "HSE06 against r²SCAN": {"on_each_member's_sign": {"agree": 3, "disagree": 0}, "on_each_pair's_order": {"agree": 2, "disagree": 0, "too_close_to_tell": 1}, "mean_difference": 42.0, "mean_absolute_difference_as_percent_of_the_mean_size": 2.9, "mean_absolute_difference_in_changes_between_members_as_percent_of_their_mean_size": 13.9}, "PBEsol against r²SCAN": {"on_each_member's_sign": {"agree": 3, "disagree": 0}, "on_each_pair's_order": {"agree": 2, "disagree": 0, "too_close_to_tell": 1}, "mean_difference": -9.0, "mean_absolute_difference_as_percent_of_the_mean_size": 0.6, "mean_absolute_difference_in_changes_between_members_as_percent_of_their_mean_size": 16.7}, "RPBE against r²SCAN": {"on_each_member's_sign": {"agree": 3, "disagree": 0}, "on_each_pair's_order": {"agree": 2, "disagree": 0, "too_close_to_tell": 1}, "mean_difference": -20.3, "mean_absolute_difference_as_percent_of_the_mean_size": 1.4, "mean_absolute_difference_in_changes_between_members_as_percent_of_their_mean_size": 8.3}}}]}